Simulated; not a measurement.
{"series": "added HX (0.8 per nm², or 1/5 for each (1×1) cell of the unreconstructed face), on α-quartz SiO₂(10-10) with 7.6 vicinal silanols per nm²", "what_changes": "the halogen X", "about": "These values are gathered from the members' own records, and the series may have further members that aren't given here. A pair of members is compared in the methods that have both. The methods disagree on it if two put it in opposite orders, each by more than any stated margin, and it's otherwise too close to tell if one is within that margin. Signs are counted likewise. A percentage is null where the mean size is within the margin. Agreement between methods doesn't show that they're right.", "quantities": [{"quantity": "the mean energy of HX(g) → HX(surface, split or whole), in eV", "methods_and_checks": ["r²SCAN+rVV10, on the lowest structures that a search on learned potentials and DFT's relaxations found. A mean or a change counts from the starting surface. RPBE, rev-vdW-DF2 and HSE06 are single points on the r²SCAN+rVV10 structures and lattice, and of those only rev-vdW-DF2 has dispersion. The cell keeps the untreated lattice, so a modified layer can be strained. Energies have no zero-point, thermal or spin–orbit terms, and none is a barrier. These values haven't been checked against measurements."], "members": [{"member": "F", "note": "The added atoms lie on the surface, and break none of its back bonds. Still whole: 0 of the 1 HF. Formed, and still on the surface: 1 H₂O.", "r²SCAN+rVV10": -0.85, "RPBE": -0.47, "rev-vdW-DF2": -0.73, "HSE06": -0.64}, {"member": "Cl", "note": "The added atoms lie on the surface, and break none of its back bonds. Still whole: 1 of the 1 HCl.", "r²SCAN+rVV10": -0.4, "RPBE": -0.05, "rev-vdW-DF2": -0.37, "HSE06": -0.22}], "agreement": {"margin": 0.03, "all methods": {"on_each_member's_sign": {"agree": 2, "disagree": 0}, "on_each_pair's_order": {"agree": 1, "disagree": 0}}, "RPBE against r²SCAN+rVV10": {"on_each_member's_sign": {"agree": 2, "disagree": 0}, "on_each_pair's_order": {"agree": 1, "disagree": 0}, "mean_difference": 0.365, "mean_absolute_difference_as_percent_of_the_mean_size": 58.4, "mean_absolute_difference_in_changes_between_members_as_percent_of_their_mean_size": 6.7}, "rev-vdW-DF2 against r²SCAN+rVV10": {"on_each_member's_sign": {"agree": 2, "disagree": 0}, "on_each_pair's_order": {"agree": 1, "disagree": 0}, "mean_difference": 0.075, "mean_absolute_difference_as_percent_of_the_mean_size": 12.0, "mean_absolute_difference_in_changes_between_members_as_percent_of_their_mean_size": 20.0}, "HSE06 against r²SCAN+rVV10": {"on_each_member's_sign": {"agree": 2, "disagree": 0}, "on_each_pair's_order": {"agree": 1, "disagree": 0}, "mean_difference": 0.195, "mean_absolute_difference_as_percent_of_the_mean_size": 31.2, "mean_absolute_difference_in_changes_between_members_as_percent_of_their_mean_size": 6.7}}}, {"quantity": "the rise of the vacuum level over the slab's inside, in eV", "methods_and_checks": ["r²SCAN+rVV10, on the lowest structures that a search on learned potentials and DFT's relaxations found. A mean or a change counts from the starting surface. RPBE, rev-vdW-DF2 and HSE06 are single points on the r²SCAN+rVV10 structures and lattice, and of those only rev-vdW-DF2 has dispersion. The cell keeps the untreated lattice, so a modified layer can be strained. Energies have no zero-point, thermal or spin–orbit terms, and none is a barrier. These values haven't been checked against measurements."], "members": [{"member": "F", "r²SCAN+rVV10": 0.0, "RPBE": 0.0, "rev-vdW-DF2": 0.0, "HSE06": 0.01}, {"member": "Cl", "r²SCAN+rVV10": 0.15, "RPBE": 0.16, "rev-vdW-DF2": 0.14, "HSE06": 0.15}], "agreement": {"margin": 0.03, "all methods": {"on_each_member's_sign": {"agree": 1, "disagree": 0, "too_close_to_tell": 1}, "on_each_pair's_order": {"agree": 1, "disagree": 0}}, "RPBE against r²SCAN+rVV10": {"on_each_member's_sign": {"agree": 1, "disagree": 0, "too_close_to_tell": 1}, "on_each_pair's_order": {"agree": 1, "disagree": 0}, "mean_difference": 0.005, "mean_absolute_difference_as_percent_of_the_mean_size": 6.7, "mean_absolute_difference_in_changes_between_members_as_percent_of_their_mean_size": 6.7}, "rev-vdW-DF2 against r²SCAN+rVV10": {"on_each_member's_sign": {"agree": 1, "disagree": 0, "too_close_to_tell": 1}, "on_each_pair's_order": {"agree": 1, "disagree": 0}, "mean_difference": -0.005, "mean_absolute_difference_as_percent_of_the_mean_size": 6.7, "mean_absolute_difference_in_changes_between_members_as_percent_of_their_mean_size": 6.7}, "HSE06 against r²SCAN+rVV10": {"on_each_member's_sign": {"agree": 1, "disagree": 0, "too_close_to_tell": 1}, "on_each_pair's_order": {"agree": 1, "disagree": 0}, "mean_difference": 0.005, "mean_absolute_difference_as_percent_of_the_mean_size": 6.7, "mean_absolute_difference_in_changes_between_members_as_percent_of_their_mean_size": 6.7}}}, {"quantity": "the energy to take off H₂O(g), in eV", "methods_and_checks": ["r²SCAN+rVV10. Each value is one local removal from the lowest structure that a search found, with ligands from within 5 Å. What stays behind was only relaxed, so a value is an upper bound, and can jump by several eV between members with the atom that was within reach and how well its hole heals. All the methods share those structures, so their agreement doesn't make such a jump a trend in etching. None has been checked against a measurement. RPBE, rev-vdW-DF2 and HSE06 are single points on the r²SCAN+rVV10 structures and lattice, and of those only rev-vdW-DF2 has dispersion. The cell keeps the untreated lattice, so a modified layer can be strained. Energies have no zero-point, thermal or spin–orbit terms, and none is a barrier."], "members": [{"member": "F", "note": "Bonds cut: none. It had 2 of its 2 ligands already.", "r²SCAN+rVV10": 0.67, "RPBE": 0.25, "rev-vdW-DF2": 0.61, "HSE06": 0.47}, {"member": "Cl", "note": "Bonds cut: 1 Si–O and 1 Cl–H. It had 1 of its 2 ligands, and took 1 from other atoms.", "r²SCAN+rVV10": 0.92, "RPBE": 0.62, "rev-vdW-DF2": 0.88, "HSE06": 0.8}], "agreement": {"margin": 0.03, "all methods": {"on_each_member's_sign": {"agree": 2, "disagree": 0}, "on_each_pair's_order": {"agree": 1, "disagree": 0}}, "RPBE against r²SCAN+rVV10": {"on_each_member's_sign": {"agree": 2, "disagree": 0}, "on_each_pair's_order": {"agree": 1, "disagree": 0}, "mean_difference": -0.36, "mean_absolute_difference_as_percent_of_the_mean_size": 45.3, "mean_absolute_difference_in_changes_between_members_as_percent_of_their_mean_size": 48.0}, "rev-vdW-DF2 against r²SCAN+rVV10": {"on_each_member's_sign": {"agree": 2, "disagree": 0}, "on_each_pair's_order": {"agree": 1, "disagree": 0}, "mean_difference": -0.05, "mean_absolute_difference_as_percent_of_the_mean_size": 6.3, "mean_absolute_difference_in_changes_between_members_as_percent_of_their_mean_size": 8.0}, "HSE06 against r²SCAN+rVV10": {"on_each_member's_sign": {"agree": 2, "disagree": 0}, "on_each_pair's_order": {"agree": 1, "disagree": 0}, "mean_difference": -0.16, "mean_absolute_difference_as_percent_of_the_mean_size": 20.1, "mean_absolute_difference_in_changes_between_members_as_percent_of_their_mean_size": 32.0}}}]}